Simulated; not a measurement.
{"material": "R3m GeTe(11-20) on P6₃/mmc Na₃As(0001)", "family": "junctions of semiconductors and insulators", "design": {"substrate": "Na3As", "film": "GeTe", "fit": 1}, "method": "One abrupt interface between two stoichiometric slabs in vacuum, at 0 K, with the film strained to the substrate. Indices are on the axes of each space group's standard setting. Each crystal was relaxed beforehand in r²SCAN+rVV10 in VASP. The learned potential PET-MAD ranked its faces and endings, and with D3 chose the arrangement, and but for magnetic metals and some other magnets set the film's thinning and inner displacements and each slab's far face, which DFT holds as they are. r²SCAN+rVV10 in our DFT code (PAW, 480 eV, dipole correction) relaxed up to 6 Å on each side of the interface, and the same atoms of each slab alone, for up to three pairs of endings. The values are those of the pair with the highest work of separation less the cost of its two cuts, which is the potential's less what the bare slabs gain in DFT. Band edges are those of the unstrained bulk crystals in HSE06, plus any spin–orbit shift, lined up by the atoms' potentials in each slab's middle, and followed to the interface along any field there. The spin–orbit shifts of GeTe are HSE06's own, on that build. They're how far the whole zone's edges move, against the mean potential, when the coupling is turned on. The spin–orbit shifts of Na₃As are from r²SCAN in VASP.", "check_against_measurements": {"summary": "The valence offsets were compared with published measurements on 103 pairs, whatever face was measured, and the conduction offsets on 40, many of them derived from measured gaps. They were 0.91 and 0.93 eV off (root mean square). Half of the valence offsets were within 0.38 eV, but 19 missed by over 1 eV, and the worst by 3.9 eV. Sorted afterwards, those with a face that is said to be made neutral by a partly filled plane, or with a warning of a field, did no better than predicting no change, and those with a gap of over 6 eV were about 1.2 eV off. The work and the dipole are unchecked. About a fifth of the library was added after this comparison: most of its magnets, ordered alloys and semimetals, every crystal of over 24 atoms, and those with Pr, Nd or a noble gas.", "properties": {"valence offset": {"bar": "missed, with a mean error in a change of 0.92 eV, against a bar of 0.35 and 1.76 for predicting no change", "least_change_taken_as_resolved": "0.95 eV"}, "conduction offset": {"bar": "missed, with a mean error in a change of 0.70 eV, against a bar of 0.35 and 1.42 for predicting no change", "least_change_taken_as_resolved": "0.95 eV"}}}, "known_limit": "Our DFT code often warns that a k-mesh, which is shifted off Γ, lacks the crystal's symmetry. For 107 bulk crystals with that warning, the HSE06 gaps were within 0.1 eV of VASP's. Its effect on the slabs is untested.", "warnings": ["Nothing tests how far the two crystals would react in time, or whether this interface could be grown. Other faces, endings or oxygen contents can give very different values."], "caution": "Some of these results are doubtful; see the notes after them.", "substrate": {"formula": "Na3As", "space_group": "P6_3/mmc", "lattice_lengths_A": [5.011, 5.011, 8.929], "face": "(0001)", "cells_in_the_ending": 1, "outer_planes_before_relaxing": "Na, NaAs at 1.5 Å", "on_the_relaxed_bare_face": "each element's outermost atom lies at a depth of 0.0 Å for Na and 1.4 Å for As", "hse06_gap_eV": 0.72, "r2scan_rvv10_gap_without_spin_orbit_coupling_eV": 0.69, "spin_orbit_coupling_included": true, "bare_ionisation_energy_eV": 2.89, "bare_electron_affinity_eV": 2.17}, "film": {"formula": "GeTe", "space_group": "R3m", "lattice_lengths_A": [4.177, 4.177, 10.751], "face": "(11-20)", "cells_in_the_ending": 1, "outer_planes_before_relaxing": "GeTe, GeTe at 2.1 Å", "on_the_relaxed_bare_face": "each element's outermost atom lies at a depth of 0.0 Å for Te and 0.2 Å for Ge", "note": "The lattice lengths are the unstrained crystal's, and the bare levels the strained film's.", "hse06_gap_eV": 0.6, "r2scan_rvv10_gap_without_spin_orbit_coupling_eV": 0.55, "spin_orbit_coupling_included": true, "bare_ionisation_energy_eV": 4.68, "bare_electron_affinity_eV": 4.08}, "fit": "5 cells of GeTe(11-20) on 6 of Na₃As(0001), with [4-40-1] along [11-20], in 130.5 Å² and 230 atoms; the film is strained by +3.9% and −3.1% in the plane and +0.1% along its normal", "values": {"valence_offset_eV": 0.45, "conduction_offset_eV": 0.33, "work_of_separation_J_per_m2": 0.96, "shortest_distance_across_A": 2.36, "interface_dipole_eV": 2.25, "alignment": "staggered (type II), with the lower conduction edge in Na₃As and the higher valence edge in GeTe"}, "standard_errors": {}, "definitions": {"valence_offset_eV": "The film's valence edge less the substrate's.", "conduction_offset_eV": "The film's conduction edge less the substrate's.", "work_of_separation_J_per_m2": "The energy to part the interface into two relaxed slabs, with the film still strained.", "shortest_distance_across_A": "The shortest distance between an atom of the substrate and one of the film.", "interface_dipole_eV": "How far joining raises the film's levels against the substrate's, from where a common vacuum level puts them."}, "search": ["the learned potential PET-MAD, with D3's dispersion, relaxed 32 placings, and has a work of separation of 0.99 J/m² for this one", "Na₃As ends, before relaxing and in one cell of its face, in Na, NaAs at 1.5 Å", "GeTe ends, before relaxing and in one cell of its face, in GeTe, GeTe at 2.1 Å"], "other_endings": [], "bonding": "shortest distance across 2.36 Å (Ge–As, the film's atom first); contacts within 1.17 times their covalent radii and 0.7 Å of both atoms' shortest: Ge–As 2.3 per nm² at 2.36–2.57 Å, Ge–Na 6.1 per nm² at 2.93–3.19 Å, Te–Na 15.3 per nm² at 3.00–3.54 Å", "structure": {"cell_A": [[-10.021, 0.0, 0.0], [2.505, -13.018, 0.0], [0.0, 0.0, 57.6]], "symbols": "Na Na As Na Na Na As Na Na Na As Na Na Na As Na Na Na As Na Na Na As Na Na Na As Na Na Na As Na Na Na As Na Na Na As Na Na Na As Na Na Na As Na Na Na As Na Na Na As Na Na Na As Na Na Na As Na Na Na As Na Na Na As Na Na Na As Na Na Na As Na Na Na As Na Na Na As Na Na Na As Na Na Na As Na Na Na As Na Na Na As Na Na Na As Na Na Na As Na Na Na As Na Na Na As Na Ge Te Ge Te Ge Te Ge Te Ge Te Ge Te Ge Te Ge Te Ge Te Ge Te Ge Te Ge Te Ge Te Ge Te Ge Te Ge Te Ge Te Ge Te Ge Te Ge Te Ge Te Ge Te Ge Te Ge Te Ge Te Ge Te Ge Te Ge Te Ge Te Ge Te Ge Te Ge Te Ge Te Ge Te Ge Te Ge Te Ge Te Ge Te Ge Te Ge Te Ge Te Ge Te Ge Te Ge Te Ge Te Ge Te Ge Te Ge Te Ge Te Ge Te Ge Te Ge Te Ge Te Ge Te Ge Te", "substrate_atoms": 120, "positions_from_the_learned_potential_A": [[-5.01, -5.78, 6.83], [-5.01, -8.68, 8.34], [-2.5, -7.23, 8.26], [-5.02, -5.79, 9.83], [-2.52, -7.23, 11.24], [-5.01, -8.68, 12.76], [-5.01, -5.79, 12.76], [-2.51, -7.23, 14.27], [-5.01, -5.79, 15.72], [-5.01, -8.68, 17.23], [-2.51, -7.23, 17.23], [-5.01, -5.79, 18.74], [-2.51, -7.23, 20.18], [-5.01, -8.68, 21.69], [-5.01, -5.79, 21.69], [-2.42, -7.2, 23.16], [-5.11, -6.03, 24.59], [-5.19, -8.92, 26.79], [-2.68, -7.42, 26.04], [-5.33, -5.53, 27.48], [-7.51, -1.45, 6.83], [-7.51, -4.34, 8.34], [-5.01, -2.9, 8.26], [-7.52, -1.45, 9.83], [-5.02, -2.89, 11.24], [-7.52, -4.34, 12.76], [-7.52, -1.45, 12.76], [-5.01, -2.89, 14.27], [-7.52, -1.45, 15.72], [-7.52, -4.34, 17.23], [-5.01, -2.89, 17.23], [-7.52, -1.45, 18.74], [-5.01, -2.89, 20.18], [-7.52, -4.34, 21.69], [-7.52, -1.45, 21.69], [-5.09, -2.93, 23.12], [-7.56, -1.47, 24.82], [-7.8, -4.26, 26.42], [-5.07, -3.01, 25.96], [-4.99, -12.73, 28.64], [0.0, -5.78, 6.83], [0.0, -8.68, 8.34], [-7.52, -7.23, 8.26], [-0.01, -5.79, 9.83], [-7.53, -7.23, 11.24], [0.0, -8.68, 12.76], [0.0, -5.79, 12.76], [-7.52, -7.23, 14.27], [0.0, -5.79, 15.72], [0.0, -8.68, 17.23], [-7.52, -7.23, 17.23], [0.0, -5.79, 18.74], [-7.52, -7.23, 20.18], [0.0, -8.68, 21.69], [0.0, -5.79, 21.69], [-7.62, -7.24, 23.13], [0.04, -5.71, 24.83], [0.07, -8.35, 26.5], [-7.43, -7.13, 25.94], [-0.45, -4.44, 28.66], [-2.5, -1.45, 6.83], [-2.5, -4.34, 8.34], [0.0, -2.9, 8.26], [-2.51, -1.45, 9.83], [-0.01, -2.89, 11.24], [-2.51, -4.34, 12.76], [-2.51, -1.45, 12.76], [0.0, -2.89, 14.27], [-2.51, -1.45, 15.72], [-2.51, -4.34, 17.23], [0.0, -2.89, 17.23], [-2.51, -1.45, 18.74], [0.0, -2.89, 20.18], [-2.51, -4.34, 21.69], [-2.51, -1.45, 21.69], [0.04, -2.92, 23.17], [-2.42, -1.58, 24.64], [-2.55, -4.42, 26.33], [-0.21, -2.87, 26.04], [-2.1, -1.28, 27.8], [-2.5, -10.12, 6.83], [-5.01, -0.0, 8.34], [0.0, -11.57, 8.26], [-2.51, -10.13, 9.83], [-0.01, -11.57, 11.24], [-5.01, -0.0, 12.76], [-2.51, -10.13, 12.76], [0.0, -11.57, 14.27], [-2.51, -10.13, 15.72], [-5.01, -0.0, 17.23], [0.0, -11.57, 17.23], [-2.51, -10.13, 18.74], [0.0, -11.57, 20.18], [-5.01, -0.0, 21.69], [-2.51, -10.13, 21.69], [0.09, -11.48, 23.24], [-2.72, -10.07, 24.7], [-4.99, -0.07, 26.17], [0.08, -11.56, 26.24], [-2.09, -10.28, 27.98], [-7.51, -10.12, 6.83], [-10.02, -0.0, 8.34], [-5.01, -11.57, 8.26], [-7.52, -10.13, 9.83], [-5.02, -11.57, 11.24], [0.0, 0.0, 12.76], [-7.52, -10.13, 12.76], [-5.01, -11.57, 14.27], [-7.52, -10.13, 15.72], [0.0, 0.0, 17.23], [-5.01, -11.57, 17.23], [-7.52, -10.13, 18.74], [-5.01, -11.57, 20.18], [0.0, 0.0, 21.69], [-7.52, -10.13, 21.69], [-5.04, -11.65, 23.13], [-7.31, -9.98, 24.81], [-9.78, -0.07, 26.37], [-4.88, -11.64, 25.94], [-7.54, -7.69, 28.84], [0.62, -10.34, 50.49], [-0.96, -7.41, 50.77], [0.71, -6.39, 48.86], [-7.74, -8.75, 48.69], [0.42, -10.5, 46.44], [-0.97, -7.46, 46.51], [0.6, -6.56, 44.42], [-7.77, -8.8, 44.42], [0.35, -10.47, 42.33], [-1.01, -7.5, 42.33], [0.6, -6.56, 40.24], [-7.77, -8.8, 40.24], [0.35, -10.47, 38.15], [-1.01, -7.5, 38.15], [0.6, -6.56, 36.06], [-7.77, -8.8, 36.06], [0.42, -10.43, 33.82], [-0.99, -7.52, 33.98], [0.6, -6.69, 31.8], [-7.73, -8.81, 31.92], [1.66, -10.58, 27.81], [-0.54, -8.12, 29.66], [-8.9, -2.53, 50.49], [2.04, -12.61, 50.77], [-6.3, -11.6, 48.86], [-7.24, -0.94, 48.69], [-9.1, -2.69, 46.44], [2.03, -12.67, 46.51], [-6.42, -11.77, 44.42], [-7.27, -0.99, 44.42], [-9.17, -2.65, 42.33], [2.0, -12.71, 42.33], [-6.42, -11.77, 40.24], [-7.27, -0.99, 40.24], [-9.17, -2.65, 38.15], [2.0, -12.71, 38.15], [-6.42, -11.77, 36.06], [-7.27, -0.99, 36.06], [-9.06, -2.58, 33.97], [2.0, -12.69, 33.93], [-6.41, -11.67, 31.84], [-7.18, -0.87, 31.73], [-8.9, -2.23, 30.05], [1.97, -12.47, 29.73], [-2.89, -12.94, 50.49], [-4.47, -10.01, 50.77], [-2.79, -9.0, 48.86], [-1.23, -11.35, 48.69], [-5.59, -0.08, 46.44], [-4.48, -10.07, 46.51], [-2.91, -9.16, 44.42], [-1.26, -11.41, 44.42], [-5.66, -0.05, 42.33], [-4.51, -10.1, 42.33], [-2.91, -9.16, 40.24], [-1.26, -11.41, 40.24], [-5.66, -0.05, 38.15], [-4.51, -10.1, 38.15], [-2.91, -9.16, 36.06], [-1.26, -11.41, 36.06], [-2.95, -12.89, 33.87], [-4.53, -10.09, 34.0], [-2.77, -9.25, 31.98], [-1.27, -11.49, 31.91], [-5.79, -2.3, 28.19], [-4.4, -9.94, 29.9], [-2.39, -5.13, 50.49], [-3.97, -2.2, 50.77], [-2.29, -1.19, 48.86], [-0.73, -3.54, 48.69], [-2.58, -5.29, 46.44], [-3.98, -2.26, 46.51], [-2.41, -1.35, 44.42], [-0.75, -3.59, 44.42], [-2.66, -5.26, 42.33], [-4.01, -2.29, 42.33], [-2.41, -1.35, 40.24], [-0.75, -3.59, 40.24], [-2.66, -5.26, 38.15], [-4.01, -2.29, 38.15], [-2.41, -1.35, 36.06], [-0.75, -3.59, 36.06], [-2.6, -5.29, 33.96], [-4.0, -2.24, 33.93], [-2.47, -1.38, 31.72], [-0.63, -3.46, 31.83], [-2.38, -6.61, 28.37], [-3.63, -3.0, 29.69], [-5.89, -7.74, 50.49], [-7.48, -4.8, 50.77], [-5.8, -3.79, 48.86], [-4.23, -6.14, 48.69], [-6.09, -7.89, 46.44], [-7.49, -4.86, 46.51], [-5.91, -3.96, 44.42], [-4.26, -6.2, 44.42], [-6.17, -7.86, 42.33], [-7.52, -4.9, 42.33], [-5.91, -3.96, 40.24], [-4.26, -6.2, 40.24], [-6.17, -7.86, 38.15], [-7.52, -4.9, 38.15], [-5.91, -3.96, 36.06], [-4.26, -6.2, 36.06], [-6.13, -7.79, 33.87], [-7.5, -4.88, 33.93], [-5.74, -3.92, 31.81], [-4.35, -6.32, 31.95], [-4.53, -7.34, 29.45], [-7.36, -4.52, 29.62]], "relaxed_positions_A": [[-5.01, -5.78, 6.83], [-5.01, -8.68, 8.34], [-2.5, -7.23, 8.26], [-5.02, -5.79, 9.83], [-2.52, -7.23, 11.24], [-5.01, -8.68, 12.76], [-5.01, -5.79, 12.76], [-2.51, -7.23, 14.27], [-5.01, -5.79, 15.72], [-5.01, -8.68, 17.23], [-2.51, -7.23, 17.23], [-5.01, -5.79, 18.74], [-2.51, -7.23, 20.18], [-5.01, -8.68, 21.69], [-5.01, -5.79, 21.69], [-2.46, -7.22, 23.11], [-5.2, -5.94, 24.58], [-5.27, -8.85, 26.76], [-2.72, -7.24, 26.05], [-5.33, -5.55, 27.54], [-7.51, -1.45, 6.83], [-7.51, -4.34, 8.34], [-5.01, -2.9, 8.26], [-7.52, -1.45, 9.83], [-5.02, -2.89, 11.24], [-7.52, -4.34, 12.76], [-7.52, -1.45, 12.76], [-5.01, -2.89, 14.27], [-7.52, -1.45, 15.72], [-7.52, -4.34, 17.23], [-5.01, -2.89, 17.23], [-7.52, -1.45, 18.74], [-5.01, -2.89, 20.18], [-7.52, -4.34, 21.69], [-7.52, -1.45, 21.69], [-5.08, -2.91, 23.11], [-7.58, -1.5, 24.79], [-7.84, -4.25, 26.5], [-5.17, -2.92, 25.99], [-5.07, -12.72, 28.7], [0.0, -5.78, 6.83], [0.0, -8.68, 8.34], [-7.52, -7.23, 8.26], [-0.01, -5.79, 9.83], [-7.53, -7.23, 11.24], [0.0, -8.68, 12.76], [0.0, -5.79, 12.76], [-7.52, -7.23, 14.27], [0.0, -5.79, 15.72], [0.0, -8.68, 17.23], [-7.52, -7.23, 17.23], [0.0, -5.79, 18.74], [-7.52, -7.23, 20.18], [0.0, -8.68, 21.69], [0.0, -5.79, 21.69], [-7.63, -7.2, 23.11], [0.03, -5.71, 24.84], [0.0, -8.47, 26.54], [-7.49, -7.11, 25.94], [-0.47, -4.57, 28.69], [-2.5, -1.45, 6.83], [-2.5, -4.34, 8.34], [0.0, -2.9, 8.26], [-2.51, -1.45, 9.83], [-0.01, -2.89, 11.24], [-2.51, -4.34, 12.76], [-2.51, -1.45, 12.76], [0.0, -2.89, 14.27], [-2.51, -1.45, 15.72], [-2.51, -4.34, 17.23], [0.0, -2.89, 17.23], [-2.51, -1.45, 18.74], [0.0, -2.89, 20.18], [-2.51, -4.34, 21.69], [-2.51, -1.45, 21.69], [-0.01, -2.94, 23.17], [-2.51, -1.54, 24.66], [-2.68, -4.31, 26.39], [-0.27, -2.97, 26.05], [-2.03, -1.27, 27.87], [-2.5, -10.12, 6.83], [-5.01, -0.0, 8.34], [0.0, -11.57, 8.26], [-2.51, -10.13, 9.83], [-0.01, -11.57, 11.24], [-5.01, 0.0, 12.76], [-2.51, -10.13, 12.76], [0.0, -11.57, 14.27], [-2.51, -10.13, 15.72], [-5.01, 0.0, 17.23], [0.0, -11.57, 17.23], [-2.51, -10.13, 18.74], [0.0, -11.57, 20.18], [-5.01, 0.0, 21.69], [-2.51, -10.13, 21.69], [0.04, -11.48, 23.25], [-2.73, -10.04, 24.87], [-5.06, 0.11, 26.42], [0.19, -11.51, 26.27], [-0.81, -10.72, 29.05], [-7.51, -10.12, 6.83], [-10.02, -0.0, 8.34], [-5.01, -11.57, 8.26], [-7.52, -10.13, 9.83], [-5.02, -11.57, 11.24], [0.0, 0.0, 12.76], [-7.52, -10.13, 12.76], [-5.01, -11.57, 14.27], [-7.52, -10.13, 15.72], [0.0, 0.0, 17.23], [-5.01, -11.57, 17.23], [-7.52, -10.13, 18.74], [-5.01, -11.57, 20.18], [0.0, 0.0, 21.69], [-7.52, -10.13, 21.69], [-5.07, -11.62, 23.13], [-7.41, -9.93, 24.66], [-9.92, -0.23, 26.13], [-5.21, -11.6, 25.99], [-7.82, -7.63, 28.76], [0.73, -10.38, 50.5], [-0.85, -7.45, 50.78], [0.82, -6.44, 48.88], [-7.63, -8.79, 48.7], [0.53, -10.54, 46.45], [-0.86, -7.51, 46.53], [0.71, -6.6, 44.43], [-7.66, -8.84, 44.43], [0.46, -10.51, 42.34], [-0.9, -7.54, 42.34], [0.71, -6.6, 40.25], [-7.66, -8.84, 40.25], [0.46, -10.51, 38.16], [-0.9, -7.54, 38.16], [0.71, -6.6, 36.07], [-7.66, -8.84, 36.07], [0.5, -10.47, 33.9], [-0.9, -7.51, 34.01], [0.81, -6.52, 32.07], [-7.65, -8.74, 31.86], [2.26, -10.68, 27.55], [-0.66, -7.59, 29.71], [-8.79, -2.57, 50.5], [2.15, -12.66, 50.78], [-6.19, -11.64, 48.88], [-7.13, -0.98, 48.7], [-8.99, -2.73, 46.45], [2.14, -12.71, 46.53], [-6.31, -11.81, 44.43], [-7.16, -1.03, 44.43], [-9.06, -2.7, 42.34], [2.11, -12.75, 42.34], [-6.31, -11.81, 40.25], [-7.16, -1.03, 40.25], [-9.06, -2.7, 38.16], [2.11, -12.75, 38.16], [-6.31, -11.81, 36.07], [-7.16, -1.03, 36.07], [-8.97, -2.58, 34.0], [2.11, -12.72, 33.91], [-6.32, -11.67, 31.87], [-7.1, -0.89, 31.77], [-8.86, -2.23, 30.12], [1.99, -12.37, 29.73], [-2.78, -12.99, 50.5], [-4.36, -10.05, 50.78], [-2.68, -9.04, 48.88], [-1.12, -11.4, 48.7], [-5.48, -0.13, 46.45], [-4.37, -10.11, 46.53], [-2.8, -9.21, 44.43], [-1.15, -11.45, 44.43], [-5.55, -0.09, 42.34], [-4.4, -10.15, 42.34], [-2.8, -9.21, 40.25], [-1.15, -11.45, 40.25], [-5.55, -0.09, 38.16], [-4.4, -10.15, 38.16], [-2.8, -9.21, 36.07], [-1.15, -11.45, 36.07], [-2.96, -13.0, 33.98], [-4.45, -10.11, 34.0], [-2.67, -9.21, 32.06], [-1.2, -11.47, 32.0], [-5.75, -2.3, 28.28], [-4.1, -9.91, 29.76], [-2.28, -5.18, 50.5], [-3.86, -2.24, 50.78], [-2.18, -1.23, 48.88], [-0.62, -3.58, 48.7], [-2.47, -5.33, 46.45], [-3.87, -2.3, 46.53], [-2.3, -1.4, 44.43], [-0.65, -3.64, 44.43], [-2.55, -5.3, 42.34], [-3.9, -2.34, 42.34], [-2.3, -1.4, 40.25], [-0.65, -3.64, 40.25], [-2.55, -5.3, 38.16], [-3.9, -2.34, 38.16], [-2.3, -1.4, 36.07], [-0.65, -3.64, 36.07], [-2.43, -5.26, 34.13], [-3.91, -2.28, 33.92], [-2.41, -1.42, 31.7], [-0.56, -3.46, 31.87], [-2.93, -7.37, 28.39], [-3.55, -3.11, 29.67], [-5.78, -7.78, 50.5], [-7.37, -4.85, 50.78], [-5.69, -3.83, 48.88], [-4.12, -6.19, 48.7], [-5.98, -7.94, 46.45], [-7.38, -4.9, 46.53], [-5.81, -4.0, 44.43], [-4.15, -6.24, 44.43], [-6.06, -7.9, 42.34], [-7.41, -4.94, 42.34], [-5.81, -4.0, 40.25], [-4.15, -6.24, 40.25], [-6.06, -7.9, 38.16], [-7.41, -4.94, 38.16], [-5.81, -4.0, 36.07], [-4.15, -6.24, 36.07], [-6.02, -7.81, 33.89], [-7.42, -4.9, 33.93], [-5.62, -3.95, 31.9], [-4.11, -6.29, 32.01], [-5.09, -7.44, 29.81], [-7.31, -4.48, 29.7]], "largest_force_eV_per_A": 0.076}, "notes_on_the_results": {"warnings": ["The joined cell has rearranged, moving an atom of Na in Na₃As by 2.7 Å and an atom of Ge in GeTe by 2.9 Å, and another search could end elsewhere.", "The crystals have begun to react or mix, and the values include that. These atoms have lost at least half of their shortest bonds to their own crystal, and are bonded to the other: 2 Na of Na₃As (from As to Te) and 1 Ge of GeTe (from Te to As).", "The comparison with measurements had no search of the whole zone, and took every spin–orbit shift from r²SCAN, so it doesn't test how the edges of GeTe are found here."]}, "run_times": ["structure search with the learned potential PET-MAD and D3 (230 atoms): 698 s on 16 vCPUs (AMD EPYC).", "r²SCAN+rVV10 potentials and edges of a bulk crystal in our DFT code, 2 runs (2 to 8 atoms): 5 to 11 s each on 16 vCPUs (AMD EPYC).", "HSE06 band edges of a bulk crystal in our DFT code, 2 runs (2 to 8 atoms): 8 to 11 s each on 16 vCPUs (AMD EPYC, Intel Xeon).", "r²SCAN+rVV10 relaxation of a slab in our DFT code, 4 runs (110 to 230 atoms): 130 to 4,432 s each on 16 vCPUs (Intel Xeon).", "r²SCAN+rVV10 single point of a slab in our DFT code, 3 runs (110 to 230 atoms): 130 to 449 s each on 16 vCPUs (Intel Xeon).", "HSE06 band edges of Na₃As, at listed points and over the zone, in our DFT code (8 atoms): 10 s on 16 vCPUs (AMD EPYC).", "HSE06 band edges of GeTe, at listed points and over the zone, in our DFT code (2 atoms): 11 s on 16 vCPUs (AMD EPYC).", "HSE06 band edges of GeTe over the zone, without and with spin–orbit coupling, each started from r²SCAN, in our DFT code (2 atoms): 110 s on 16 vCPUs (Intel Xeon)."]}